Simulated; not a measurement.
{"formula": "Mg4MnSe5", "space_group": "Cm", "property": "effective masses", "method": {"name": "r²SCAN+rVV10 without spin–orbit coupling or phonons, as the bare bands' conductivity masses, averaged over each edge's carriers at 300 K", "program": "The DFT code and BoltzTraP2 26.3.1", "known_error": "We have no test on magnets or on bands as narrow as its holes', whose masses depend strongly on the functional, and whose real carriers often hop as small polarons."}, "notes": ["A carrier's mass is the harmonic mean over directions.", "The distance to the next band is the least at one k-point, among the states within 0.1 eV of the edge.", "The masses are averaged over magnetic domains.", "The moments are held in their order, which a real crystal may have lost at 300 K. Another order, even of nearly the same energy, can halve or double a heavy mass.", "The remaining notes are on the crystal's structure and ground state.", "Without a U, the gap in r²SCAN+rVV10 of a compound with moments on an open d shell can be several times too narrow.", "r²SCAN+rVV10 can choose the wrong magnetic order, or give one to a crystal that really has none."], "values": {"electron_mass_mₑ": 0.27, "electron_density_of_states_mass_mₑ": 0.26, "effective_density_of_conduction_states_at_300_K_per_cm3": 3.3e+18, "distance_to_the_next_conduction_band_of_its_spin_eV": 0.31, "hole_mass_mₑ": 3.3, "hole_masses_by_direction_mₑ": {"along a": 1.7, "normal to the ab plane": 5.9, "along b": 7.2}, "hole_density_of_states_mass_mₑ": 4.8, "effective_density_of_valence_states_at_300_K_per_cm3": 2.6e+20, "distance_to_the_next_valence_band_of_its_spin_eV": 0.0}, "structure": {"cell": {"a": 13.866, "b": 4.176, "c": 10.239, "beta": 119.54}, "sites": [["Mg", "2a", 0, 0, 0], ["Mg", "2a", 0.2008, 0, 0.8012], ["Mg", "2a", 0.399, 0, 0.597], ["Mg", "2a", 0.598, 0, 0.3986], ["Mn", "2a", 0.7988, 0, 0.1988], ["Se", "2a", 0.2016, 0, 0.0529], ["Se", "2a", 0.4003, 0, 0.8486], ["Se", "2a", 0.6, 0, 0.6503], ["Se", "2a", 0.798, 0, 0.446], ["Se", "2a", 0.9969, 0, 0.2483]], "relaxed_in": "r²SCAN+rVV10", "starting_structure": "a guess, made by putting other elements into another crystal's structure, and relaxing or resizing it with learned potentials"}, "ground_state": {"method": "r²SCAN+rVV10", "program": "dft", "energy_above_hull_meV_per_atom": 29, "magnetic_order": "antiferromagnetic"}, "notes_on_the_results": {"notes": ["The magnetic cell is twice as large as the crystal's primitive cell. That folds the bands, so the next band can be the same one, brought from another wavevector."]}, "run_times": {"this_property": ["r²SCAN+rVV10 single point with band energies, 5 runs (20 atoms, 80 k-points, spin-polarised): from 71 s (bands at 61 k-points) to 3.6 min (bands at 320 k-points) on 16 vCPUs (AMD EPYC), summing to 14 min.", "BoltzTraP2, band interpolation and Boltzmann transport (20 atoms, 12 bands, 578 irreducible k-points): 8 s on 4 vCPUs (AMD EPYC).", "Together these used 3.7 vCPU-hours."]}}